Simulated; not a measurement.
{"series": "The slip by 1/2[1 -1 0] on (1 1 1), in the shuffle set in zinc-blende AlAs, by free carriers", "what_changes": "the free carriers", "about": "These values are gathered from the members' own records, and the series may have further members that aren't given here. A pair of members is compared in the methods that have both. The methods disagree on it if two put it in opposite orders, each by more than any stated margin, and it's otherwise too close to tell if one is within that margin. Signs are counted likewise. A percentage is null where the mean size is within the margin. Agreement between methods doesn't show that they're right.", "quantities": [{"quantity": "the highest energy on the straight path, in mJ/m²", "methods_and_checks": [{"for": ["10×10²⁰ free electrons per cm³", "2×10²⁰ free electrons per cm³", "2×10²⁰ free holes per cm³", "10×10²⁰ free holes per cm³"], "about": "r²SCAN relaxed a member in the DFT code, with plane waves and PAW, and any other functional is a single point on that structure, scaled to its own volume but for HSE06 and TASK. The carriers have a uniform background of opposite charge in place of dopants, in the neutral crystal's lattice. The smearing weakens their binding, and a deep level can draw only on the carriers of this short cell. The energy of slip hasn't been checked against measurements. The effect of strain or of carriers hasn't been checked against measurements."}, {"for": ["none"], "about": "r²SCAN relaxed a member in the DFT code, with plane waves and PAW, and any other functional is a single point on that structure, scaled to its own volume but for HSE06 and TASK. The energy of slip hasn't been checked against measurements."}], "members": [{"member": "10×10²⁰ free electrons per cm³", "r2SCAN": 1058.0, "HSE06": 1039.0, "PBEsol": 875.0, "LDA": 913.0}, {"member": "2×10²⁰ free electrons per cm³", "r2SCAN": 1220.0, "HSE06": 1198.0, "PBEsol": 991.0, "LDA": 1029.0}, {"member": "none", "r2SCAN": 1260.0, "HSE06": 1240.0, "PBEsol": 1026.0, "LDA": 1064.0}, {"member": "2×10²⁰ free holes per cm³", "r2SCAN": 1243.0, "HSE06": 1222.0, "PBEsol": 1011.0, "LDA": 1049.0}, {"member": "10×10²⁰ free holes per cm³", "r2SCAN": 1174.0, "HSE06": 1144.0, "PBEsol": 945.0, "LDA": 982.0}], "agreement": {"margin": 5.0, "all methods": {"on_each_member's_sign": {"agree": 5, "disagree": 0}, "on_each_pair's_order": {"agree": 10, "disagree": 0}}, "HSE06 against r2SCAN": {"on_each_member's_sign": {"agree": 5, "disagree": 0}, "on_each_pair's_order": {"agree": 10, "disagree": 0}, "mean_difference": -22.4, "mean_absolute_difference_as_percent_of_the_mean_size": 1.9, "mean_absolute_difference_in_changes_between_members_as_percent_of_their_mean_size": 5.1}, "PBEsol against r2SCAN": {"on_each_member's_sign": {"agree": 5, "disagree": 0}, "on_each_pair's_order": {"agree": 10, "disagree": 0}, "mean_difference": -221.0, "mean_absolute_difference_as_percent_of_the_mean_size": 18.6, "mean_absolute_difference_in_changes_between_members_as_percent_of_their_mean_size": 22.2}, "LDA against r2SCAN": {"on_each_member's_sign": {"agree": 5, "disagree": 0}, "on_each_pair's_order": {"agree": 10, "disagree": 0}, "mean_difference": -184.0, "mean_absolute_difference_as_percent_of_the_mean_size": 15.4, "mean_absolute_difference_in_changes_between_members_as_percent_of_their_mean_size": 22.2}}}, {"quantity": "the highest energy on the path that relaxes sideways, in mJ/m²", "methods_and_checks": [{"for": ["10×10²⁰ free electrons per cm³", "2×10²⁰ free electrons per cm³", "2×10²⁰ free holes per cm³", "10×10²⁰ free holes per cm³"], "about": "r²SCAN relaxed a member in the DFT code, with plane waves and PAW, and any other functional is a single point on that structure, scaled to its own volume but for HSE06 and TASK. The carriers have a uniform background of opposite charge in place of dopants, in the neutral crystal's lattice. The smearing weakens their binding, and a deep level can draw only on the carriers of this short cell. The energy of slip hasn't been checked against measurements. The effect of strain or of carriers hasn't been checked against measurements."}, {"for": ["none"], "about": "r²SCAN relaxed a member in the DFT code, with plane waves and PAW, and any other functional is a single point on that structure, scaled to its own volume but for HSE06 and TASK. The energy of slip hasn't been checked against measurements."}], "members": [{"member": "10×10²⁰ free electrons per cm³", "r2SCAN": 957.0, "HSE06": 932.0, "PBEsol": 755.0, "LDA": 789.0}, {"member": "2×10²⁰ free electrons per cm³", "r2SCAN": 1106.0, "HSE06": 1082.0, "PBEsol": 872.0, "LDA": 906.0}, {"member": "none", "r2SCAN": 1148.0, "HSE06": 1127.0, "PBEsol": 912.0, "LDA": 946.0}, {"member": "2×10²⁰ free holes per cm³", "r2SCAN": 1134.0, "HSE06": 1112.0, "PBEsol": 900.0, "LDA": 933.0}, {"member": "10×10²⁰ free holes per cm³", "r2SCAN": 1076.0, "HSE06": 1046.0, "PBEsol": 845.0, "LDA": 879.0}], "agreement": {"margin": 5.0, "all methods": {"on_each_member's_sign": {"agree": 5, "disagree": 0}, "on_each_pair's_order": {"agree": 10, "disagree": 0}}, "HSE06 against r2SCAN": {"on_each_member's_sign": {"agree": 5, "disagree": 0}, "on_each_pair's_order": {"agree": 10, "disagree": 0}, "mean_difference": -24.4, "mean_absolute_difference_as_percent_of_the_mean_size": 2.3, "mean_absolute_difference_in_changes_between_members_as_percent_of_their_mean_size": 4.8}, "PBEsol against r2SCAN": {"on_each_member's_sign": {"agree": 5, "disagree": 0}, "on_each_pair's_order": {"agree": 10, "disagree": 0}, "mean_difference": -227.0, "mean_absolute_difference_as_percent_of_the_mean_size": 21.0, "mean_absolute_difference_in_changes_between_members_as_percent_of_their_mean_size": 16.1}, "LDA against r2SCAN": {"on_each_member's_sign": {"agree": 5, "disagree": 0}, "on_each_pair's_order": {"agree": 10, "disagree": 0}, "mean_difference": -194.0, "mean_absolute_difference_as_percent_of_the_mean_size": 17.9, "mean_absolute_difference_in_changes_between_members_as_percent_of_their_mean_size": 16.4}}}]}